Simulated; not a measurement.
{"material": "Ru2NbAl", "structure_type": "Heusler", "space_group": "Fm-3m (225)", "method": "Plane-wave PAW DFT, on a perfect, fully ordered crystal. r²SCAN, PBEsol and RPBE each relaxed it at 0 K within its space group, and searched its primitive cell for a lower electronic or magnetic state. Each keeps its own lattice. The main method is r²SCAN, whose lattice and moments any further method takes, with no such search. Spin–orbit coupling is left out unless it's named. The values are thermal means at 295 K over the interpolated bands' Fermi surface, of both spins. ρλ is the resistivity times the mean free path if every state has the same path, and at equal specularity and reflection a lower one usually means that walls and grain boundaries cost less. Its mean is that of the mean conductivity. The ballistic conductance is per area of the named plane. Sheets are counted in the double-zone scheme where the space group sticks bands together. These values have no lab check of their own.", "conventional_cell_by_method": {"r²SCAN": {"a_A": 6.1545}, "PBEsol": {"a_A": 6.1248}, "RPBE": {"a_A": 6.2164}}, "primitive_cell_in_r²SCAN": {"vectors_A": [[0.0, 3.0773, 3.0773], [3.0773, 0.0, 3.0773], [3.0773, 3.0773, 0.0]], "fractional_sites": [["Al", 0.0, 0.0, 0.0], ["Nb", 0.5, 0.5, 0.5], ["Ru", 0.25, 0.25, 0.25], ["Ru", 0.75, 0.75, 0.75]]}, "doubts": ["Some of these results are doubtful; see the notes after them."], "by_method": {"r²SCAN": {"rho_lambda_1e-16_ohm_m2": 223.0, "ballistic_conductance_1e15_S_m2": {"(001)": 0.0317, "(110)": 0.0337, "(111)": 0.0351, "mean over all planes": 0.0337}, "area_of_both_spins_per_A2": 1.37, "mean_speed_1e5_m_s": 3.61, "states_per_eV_and_atom": 0.0354}, "PBEsol": {"rho_lambda_1e-16_ohm_m2": 86.7, "ballistic_conductance_1e15_S_m2": {"(001)": 0.0833, "(110)": 0.087, "(111)": 0.0883, "mean over all planes": 0.0865}, "area_of_both_spins_per_A2": 3.52, "mean_speed_1e5_m_s": 4.3, "states_per_eV_and_atom": 0.0744}, "RPBE": {"rho_lambda_1e-16_ohm_m2": 122.0, "ballistic_conductance_1e15_S_m2": {"(001)": 0.0594, "(110)": 0.0621, "(111)": 0.0631, "mean over all planes": 0.0617}, "area_of_both_spins_per_A2": 2.52, "mean_speed_1e5_m_s": 3.86, "states_per_eV_and_atom": 0.0624}, "r²SCAN with spin–orbit coupling": {"rho_lambda_1e-16_ohm_m2": 224.0, "ballistic_conductance_1e15_S_m2": {"(001)": 0.0315, "(110)": 0.0335, "(111)": 0.0349, "mean over all planes": 0.0335}, "area_of_both_spins_per_A2": 1.37, "mean_speed_1e5_m_s": 3.6, "states_per_eV_and_atom": 0.0353}, "LAK": {"rho_lambda_1e-16_ohm_m2": 456.0, "ballistic_conductance_1e15_S_m2": {"(001)": 0.016, "(110)": 0.0164, "(111)": 0.0167, "mean over all planes": 0.0164}, "area_of_both_spins_per_A2": 0.67, "mean_speed_1e5_m_s": 3.23, "states_per_eV_and_atom": 0.0201}, "TASK": {"rho_lambda_1e-16_ohm_m2": 398.0, "ballistic_conductance_1e15_S_m2": {"(001)": 0.0175, "(110)": 0.0189, "(111)": 0.0197, "mean over all planes": 0.0188}, "area_of_both_spins_per_A2": 0.768, "mean_speed_1e5_m_s": 3.44, "states_per_eV_and_atom": 0.0214}}, "no_result": {"HSE06": "It has a gap in this method, with no sampled state within 0.09 eV of the chemical potential."}, "mean_rho_lambda": {"range_across_methods_as_percent_of_their_mean": 150.0, "over_copper's_in_the_same_functional": {"r²SCAN": 33.9, "PBEsol": 13.3, "RPBE": 17.6, "r²SCAN with spin–orbit coupling": 34.0, "LAK": 69.2, "TASK": 60.6}}, "sheets_in_r²SCAN_at_0_K_with_at_least_1_percent_of_the_area": [{"copies": 1, "form": "closed, around holes", "percent_of_the_area": 21.0, "mean_speed_1e5_m_s": 2.79}, {"copies": 3, "form": "closed, around electrons", "percent_of_the_area": 53.0, "mean_speed_1e5_m_s": 3.64}, {"copies": 1, "form": "closed, around holes", "percent_of_the_area": 17.0, "mean_speed_1e5_m_s": 3.3}, {"copies": 1, "form": "closed, around holes", "percent_of_the_area": 8.7, "mean_speed_1e5_m_s": 4.04}], "percent_of_the_projected_states_within_0.1_eV_of_the_Fermi_level_in_r²SCAN": {"Al p": 11, "Al d": 1, "Nb p": 1, "Nb d": 45, "Ru p": 5, "Ru d": 36}, "notes_on_the_results": {"doubts": ["It has a gap in HSE06, so it may be no metal. A hybrid's coarse mesh can open a false gap."]}, "run_times": ["r²SCAN relaxation of the crystal, with a search for lower electronic states, in the DFT code (4 atoms): 24 s on 32 vCPUs (AMD EPYC).", "PBEsol relaxation of the crystal, with a search for lower electronic states, in the DFT code (4 atoms): 24 s on 32 vCPUs (AMD EPYC).", "RPBE relaxation of the crystal, with a search for lower electronic states, in the DFT code (4 atoms): 32 s on 32 vCPUs (AMD EPYC).", "r²SCAN Fermi surface, in the DFT code (4 atoms): 12 s on 16 vCPUs (AMD EPYC).", "PBEsol Fermi surface, in the DFT code (4 atoms): 12 s on 16 vCPUs (AMD EPYC).", "RPBE Fermi surface, in the DFT code (4 atoms): 8 s on 16 vCPUs (AMD EPYC).", "r²SCAN with spin–orbit coupling Fermi surface, in the DFT code (4 atoms): 16 s on 16 vCPUs (AMD EPYC).", "LAK Fermi surface, in the DFT code (4 atoms): 13 s on 16 vCPUs (AMD EPYC).", "TASK Fermi surface, in the DFT code (4 atoms): 13 s on 16 vCPUs (AMD EPYC).", "HSE06 Fermi surface, in the DFT code (4 atoms): 17 s on 16 vCPUs (AMD EPYC)."]}